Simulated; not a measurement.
{"property": "local vibrational modes of a defect", "host": "θ-Al₂O₃", "formula": "Al2O3", "defect": "Si on a site of Al paired with a vacancy of Al", "symbol": "Si_Al–v_Al", "charge": "-2", "space_group_of_the_host": "C2/m", "series": ["Local modes of Si on a site of Al paired with another defect, in θ-Al₂O₃", "Local modes of Si_Al–v_Al in θ-Al₂O₃, by charge", "Local modes of Si_Al–v_Al(-2) across hosts"], "method": "Every value is calculated by DFT, and not measured, in the plane-wave PAW program VASP 6.6.1, and is in the meta-GGA r²SCAN unless it's under another method's name. The cell has 100 sites, on the lattice of r²SCAN in our DFT code, with one mean-value k-point, a cutoff of 500 eV and the PAW files Al, O_GW_new and Si. Its charge has a uniform background, and its forces no correction for that. Each run began with a rough one in PBEsol, from neutral atoms, whose mismatch in charge can set off a BRMIX warning there. The form and spin that it starts from were the lowest at this charge in HSE06, in a search of many sites, shapes and spins in our DFT code, on an earlier build, in which this charge is stable for some Fermi levels. That leaves out states whose carrier spreads into the host's bands. Such a search misses a lower form in about 4% of cases. r²SCAN relaxed that start, and moved the light atom (Si#1) by ±0.02 Å along three axes. The other force constants began as the perfect supercell's in r²SCAN, with guessed springs for new bonds. Those that a local mode needs were then calculated, by further moves along it, until at least 95% of it lay along calculated moves. That analysis is by our own code. To compare methods, the screened hybrid HSE06 and the GGAs PBEsol and RPBE were each set to relax the defect in that cell, and to move one light atom there along its stiffest axis. All keep that one lattice. Each method's own would change its values. There is no dispersion term, spin–orbit coupling, temperature or zero-point expansion of the lattice.", "lab_check": "For modes of heavier atoms, r²SCAN passed a check against 45 measured lines in semiconductors, with none in an oxide. It found no mode for one. Its harmonic values of the rest were 2.0% off on average and 9% at worst, and its changes between defects in one host were 8% off, with the right sign in 269 of the 270 that were over 3%. HSE06 was about 2% off, and PBEsol and RPBE 3 to 4% too low. Over both H and heavier atoms, 45 isotope shifts were 4.6% off. Most of the measured lines were read in abstracts, reviews and tables, and no mode in a gap of the host's bands was among them.", "known_error": "In 95 defects in oxides, nitrides and other crystals with wide gaps, a cell of about twice this size changed local modes by 0.5% on average and 2.6% at most, but for one that relaxed otherwise. A 2×2×2 k-mesh changed those of about 120 defects by 0.2% on average and 3% at most. Harder PAW files at 950 eV changed 115 defects' modes by 0.5% on average and 7% at most. Moving every atom changed three defects' by at most 0.2%. A mode near a band's edge can count as local in one cell and not in another, and one can be missed if it's weakly localised, above all in a gap, or if it lies mostly on a displaced neighbour. Under 1,000 cm⁻¹ HSE06's values, which come from its forces, are now and then rough. ", "definitions": "A local mode here lies outside the perfect crystal's phonon bands (over 1% above their top, or in a gap and 2.5% clear of them), and has at least 30% of its kinetic energy on the light atoms and their neighbours. The defect's other atoms may have modes of their own, which are given apart, and only where they were calculated and lie over 2% above the bands. The point group is that of the atoms within about 3 Å of the defect, to 0.05 Å. Modes that it makes degenerate are given as one, at their mean, since the cell's shape and its k-points can split them, and can lower the point group too. Wavenumbers are harmonic unless they're called anharmonic, and are for each element's commonest isotope. Whether a mode shows in infrared absorption or Raman scattering isn't calculated. A light atom's force constants and own wavenumbers are with every other atom held, along its three principal axes, and aren't lines of a spectrum. Its quartiles are those of the wavenumbers among which its kinetic energy along that axis is shared once all atoms move. Inside the host's bands these are rough, since they rest mostly on the perfect crystal's force constants, and are no sharp lines. A small v is a vacancy.", "structure_in_r²SCAN": {"shape": "One Si lies between the sites, with 6 O at 1.74 to 1.84 Å. A 4-fold site of Al is empty, 1.75 Å from the Si. A 4-fold site of Al is empty, 1.75 Å from the Si. The two empty sites are 3.50 Å apart.", "point_group": "C2h", "atoms_Å": {"Si#1": "0.000 0.000 0.000", "O#2": "-1.632 0.000 -0.613", "O#3": "1.632 0.000 0.613", "O#4": "-0.295 -1.331 1.236", "O#5": "0.295 -1.331 -1.236", "O#6": "-0.295 1.331 1.236", "O#7": "0.295 1.331 -1.236"}, "largest_force_left_eV/Å": 0.004}, "electrons_in_r²SCAN": {"net_spin_μB": 0, "least_gap_within_one_spin_at_the_k_point_eV": 6.04, "energies_of_other_net_spins_above_it_unrelaxed_eV": {"2 μB": 6.26}}, "top_of_the_host's_phonon_bands_in_r²SCAN": "955 cm⁻¹, from the force constants of a perfect cell of 190 sites. Those lack the long-range field of the longest longitudinal optical waves, which may lie higher, or in a gap. Without that field a gap among the optical bands can also close, and a mode in it then isn't listed.", "local_modes": "In r²SCAN none was found about Si#1, whose motion is shared among the host's own modes, or only weakly localised.", "light_atoms_in_r²SCAN": [{"atom": "Si#1", "neighbours_Å": {"O#3": 1.743, "O#2": 1.743, "O#4": 1.841, "O#5": 1.841, "O#7": 1.841, "O#6": 1.841}, "principal_axes": [{"axis": "-0.85 0.00 -0.52", "force_constant_eV/Å²": 42.9, "own_wavenumber_cm⁻¹": 646, "quartiles_cm⁻¹": [370, 730, 750]}, {"axis": "0.00 -1.00 0.00", "force_constant_eV/Å²": 24.6, "own_wavenumber_cm⁻¹": 489, "quartiles_cm⁻¹": [320, 450, 590]}, {"axis": "-0.52 0.00 0.85", "force_constant_eV/Å²": 18.4, "own_wavenumber_cm⁻¹": 423, "quartiles_cm⁻¹": [220, 370, 510]}]}], "own_wavenumber_of_Si#1_along_its_stiffest_axis": {"by_method_cm⁻¹": {"r²SCAN": 646, "HSE06": 654, "PBEsol": 628, "RPBE": 623}, "methods'_range_as_%_of_their_mean": 4.9}, "bonds_by_method_Å": {"mean from Si#1 to O#3 and O#2": {"r²SCAN": 1.743, "HSE06": 1.739, "PBEsol": 1.754, "RPBE": 1.76}}, "host_crystal": {"primitive_cell_Å": ["0.0000 2.9100 0.0000", "-1.3533 0.0000 5.4554", "5.9045 -1.4550 -0.0128"], "supercell_matrices": {"100 sites": [[-2, 1, 1], [-3, -1, -1], [0, -2, 0]]}}, "run_times": ["r²SCAN relaxation, force constants and local modes, in VASP, in the small cell (99 atoms): 1,220 s on 16 vCPUs (AMD EPYC).", "HSE06 relaxation and displacements, in VASP, in the small cell (99 atoms): 1,218 s on 32 vCPUs (Intel Xeon).", "PBEsol relaxation and displacements, in VASP, in the small cell (99 atoms): 292 s on 16 vCPUs (Intel Xeon).", "RPBE relaxation and displacements, in VASP, in the small cell (99 atoms): 412 s on 16 vCPUs (AMD EPYC).", "r²SCAN single point at another spin, in VASP, in the small cell (99 atoms): 210 s on 16 vCPUs (AMD EPYC)."]}